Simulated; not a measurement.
{"formula": "LaNi3Ir2", "space_group": "P6/mmm", "property": "magnetic ground state among collinear orders", "method": {"name": "r²SCAN", "program": "dft", "known_error": "On metals of V to Ni other than oxides and halides in our tests, it told rightly whether a magnet has a net moment or is an antiferromagnet in 82 of 96, made strong magnets' net moments 14% too large on average, and gave moments to 13 of 22 that have no magnetic order. Its competing phases and elements may have used any of our builds. Put on one zero, their energies agreed within 0.13 meV per atom in nine of ten, but about one magnetic run in fifty ended in another state."}, "notes": ["The values leave out spin–orbit coupling."], "structure": {"cell": {"a": 8.944, "c": 4.01}, "sites": [["La", "1a", 0, 0, 0], ["La", "2c", "1/3", "2/3", 0], ["Ni", "3g", 0.5, 0, 0.5], ["Ni", "6j", 0.3423, 0, 0], ["Ir", "6m", 0.1662, 0.3324, 0.5]], "relaxed_in": "r²SCAN", "starting_structure": "a guess, made by putting other elements into another crystal's structure, and relaxing or resizing it with learned potentials"}, "values": {"magnetic_order": "none", "kind_of_order_is_decided_in_this_method": true, "net_moment_μB_per_formula_unit": 0.0}, "ground_state": {"method": "r²SCAN", "program": "dft", "energy_above_hull_meV_per_atom": 0}, "notes_on_the_results": {"notes": ["No lower state came from starting with parallel or opposed spins."]}}